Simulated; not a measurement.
{"series": "Adsorption of the compounds MMe3 on Ge(110), with one H on each top Ge atom", "what_changes": "the central atom M", "about": "These values are gathered from the members' own records, and the series may have further members that aren't given here. A pair of members is compared in the methods that have both. The methods disagree on it if two put it in opposite orders, each by more than any stated margin, and it's otherwise too close to tell if one is within that margin. Signs are counted likewise. A percentage is null where the mean size is within the margin. Agreement between methods doesn't show that they're right.", "quantities": [{"quantity": "adsorption energy, in eV", "methods_and_checks": ["Plane-wave PAW DFT, with one adsorbate in a periodic slab's cell. A learned potential proposed the poses, r²SCAN+rVV10 relaxed the best, and the other functionals took its lowest structure, which they relaxed again on metals and left as it was elsewhere, so another form may be lower in them. Each value is for the lowest structure found in which the adsorbate stays whole, counted from the clean slab and the free adsorbate, and is negative for binding. A member that reacted in every start, or in effect in its lowest structure, is missing. Reactions weren't searched for and no barrier was calculated, so a member with no remark on a lower product may be only metastable too. Members can also differ in their cell, as each one's coverage shows, and unlike surfaces in their slab's thickness and in how fully they're ended."], "members": [{"member": "AlMe3", "note": "0.7 per nm²; Al partly bonded to the surface's H at 2.08 Å; counted from the monomer, though its vapour can be largely dimers; its class is unchecked against measurements", "r²SCAN+rVV10": -0.48, "rev-vdW-DF2": -0.45, "RPBE-D3": -0.46, "HSE06-D3": -0.59, "ωB97M-V": -0.5}, {"member": "GaMe3", "note": "0.7 per nm²; Ga partly bonded to the surface's H at 2.20 Å; its class is unchecked against measurements", "r²SCAN+rVV10": -0.44, "rev-vdW-DF2": -0.4, "RPBE-D3": -0.4, "HSE06-D3": -0.53, "ωB97M-V": -0.45}, {"member": "InMe3", "note": "0.7 per nm²; In partly bonded to the surface's H at 2.33 Å; its class is unchecked against measurements", "r²SCAN+rVV10": -0.49, "rev-vdW-DF2": -0.44, "RPBE-D3": -0.45, "HSE06-D3": -0.6, "ωB97M-V": -0.5}], "agreement": {"margin": 0.05, "all methods": {"on_each_member's_sign": {"agree": 3, "disagree": 0}, "on_each_pair's_order": {"agree": 0, "disagree": 0, "too_close_to_tell": 3}}, "rev-vdW-DF2 against r²SCAN+rVV10": {"on_each_member's_sign": {"agree": 3, "disagree": 0}, "on_each_pair's_order": {"agree": 0, "disagree": 0, "too_close_to_tell": 3}, "mean_difference": 0.04, "mean_absolute_difference_as_percent_of_the_mean_size": 8.5, "mean_absolute_difference_in_changes_between_members_as_percent_of_their_mean_size": null}, "RPBE-D3 against r²SCAN+rVV10": {"on_each_member's_sign": {"agree": 3, "disagree": 0}, "on_each_pair's_order": {"agree": 0, "disagree": 0, "too_close_to_tell": 3}, "mean_difference": 0.0333, "mean_absolute_difference_as_percent_of_the_mean_size": 7.1, "mean_absolute_difference_in_changes_between_members_as_percent_of_their_mean_size": null}, "HSE06-D3 against r²SCAN+rVV10": {"on_each_member's_sign": {"agree": 3, "disagree": 0}, "on_each_pair's_order": {"agree": 0, "disagree": 0, "too_close_to_tell": 3}, "mean_difference": -0.103, "mean_absolute_difference_as_percent_of_the_mean_size": 22.0, "mean_absolute_difference_in_changes_between_members_as_percent_of_their_mean_size": null}, "ωB97M-V against r²SCAN+rVV10": {"on_each_member's_sign": {"agree": 3, "disagree": 0}, "on_each_pair's_order": {"agree": 0, "disagree": 0, "too_close_to_tell": 3}, "mean_difference": -0.0133, "mean_absolute_difference_as_percent_of_the_mean_size": 2.8, "mean_absolute_difference_in_changes_between_members_as_percent_of_their_mean_size": null}}}]}